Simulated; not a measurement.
{"series": "Adsorption of compounds of W on α-cristobalite SiO₂(101) with 4.9 F per nm²", "what_changes": "the ligands", "about": "These values are gathered from the members' own records, and the series may have further members that aren't given here. A pair of members is compared in the methods that have both. The methods disagree on it if two put it in opposite orders, each by more than any stated margin, and it's otherwise too close to tell if one is within that margin. Signs are counted likewise. A percentage is null where the mean size is within the margin. Agreement between methods doesn't show that they're right.", "quantities": [{"quantity": "adsorption energy, in eV", "methods_and_checks": ["Plane-wave PAW DFT, with one adsorbate in a periodic slab's cell. A learned potential proposed the poses, r²SCAN+rVV10 relaxed the best, and the other functionals took its lowest structure, which they relaxed again on metals and left as it was elsewhere, so another form may be lower in them. Each value is for the lowest structure found in which the adsorbate stays whole, counted from the clean slab and the free adsorbate, and is negative for binding. A member that reacted in every start, or in effect in its lowest structure, is missing. Reactions weren't searched for and no barrier was calculated, so a member with no remark on a lower product may be only metastable too. Members can also differ in their cell, as each one's coverage shows, and unlike surfaces in their slab's thickness and in how fully they're ended."], "members": [{"member": "WCl5", "note": "0.6 per nm²; W bonded to the surface's F at 2.53 Å; its class is unchecked against measurements", "r²SCAN+rVV10": -0.5, "rev-vdW-DF2": -0.33, "RPBE-D3": -0.34, "HSE06-D3": -0.56, "ωB97M-V": -0.51}, {"member": "WF6", "note": "0.6 per nm²; no bond to the surface; its class is unchecked against measurements", "r²SCAN+rVV10": -0.33, "rev-vdW-DF2": -0.21, "RPBE-D3": -0.27, "HSE06-D3": -0.34, "ωB97M-V": -0.3}, {"member": "W(CO)6", "note": "0.6 per nm²; no bond to the surface; its class is unchecked against measurements", "r²SCAN+rVV10": -0.53, "rev-vdW-DF2": -0.4, "RPBE-D3": -0.45, "HSE06-D3": -0.57, "ωB97M-V": -0.54}, {"member": "W(NtBu)2(NMe2)2", "note": "0.6 per nm²; no bond to the surface; its class is unchecked against measurements", "r²SCAN+rVV10": -0.69, "rev-vdW-DF2": -0.54, "RPBE-D3": -0.64, "HSE06-D3": -0.75, "ωB97M-V": -0.73}], "agreement": {"margin": 0.05, "all methods": {"on_each_member's_sign": {"agree": 4, "disagree": 0}, "on_each_pair's_order": {"agree": 5, "disagree": 0, "too_close_to_tell": 1}}, "rev-vdW-DF2 against r²SCAN+rVV10": {"on_each_member's_sign": {"agree": 4, "disagree": 0}, "on_each_pair's_order": {"agree": 5, "disagree": 0, "too_close_to_tell": 1}, "mean_difference": 0.142, "mean_absolute_difference_as_percent_of_the_mean_size": 27.8, "mean_absolute_difference_in_changes_between_members_as_percent_of_their_mean_size": 15.3}, "RPBE-D3 against r²SCAN+rVV10": {"on_each_member's_sign": {"agree": 4, "disagree": 0}, "on_each_pair's_order": {"agree": 5, "disagree": 0, "too_close_to_tell": 1}, "mean_difference": 0.0875, "mean_absolute_difference_as_percent_of_the_mean_size": 17.1, "mean_absolute_difference_in_changes_between_members_as_percent_of_their_mean_size": 31.5}, "HSE06-D3 against r²SCAN+rVV10": {"on_each_member's_sign": {"agree": 4, "disagree": 0}, "on_each_pair's_order": {"agree": 5, "disagree": 0, "too_close_to_tell": 1}, "mean_difference": -0.0425, "mean_absolute_difference_as_percent_of_the_mean_size": 8.3, "mean_absolute_difference_in_changes_between_members_as_percent_of_their_mean_size": 15.3}, "ωB97M-V against r²SCAN+rVV10": {"on_each_member's_sign": {"agree": 4, "disagree": 0}, "on_each_pair's_order": {"agree": 5, "disagree": 0, "too_close_to_tell": 1}, "mean_difference": -0.0075, "mean_absolute_difference_as_percent_of_the_mean_size": 4.4, "mean_absolute_difference_in_changes_between_members_as_percent_of_their_mean_size": 18.9}}}]}